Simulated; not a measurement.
{"series": "Wet etching by HF with H₃O⁺, with 3 further water molecules: Si–NHSiH₃, with NH₂ or H on the centre", "what_changes": "the number of H groups on the centre", "about": "These values are gathered from the members' own records, and the series may have further members that aren't given here. A pair of members is compared in the methods that have both. The methods disagree on it if two put it in opposite orders, each by more than any stated margin, and it's otherwise too close to tell if one is within that margin. Signs are counted likewise. A percentage is null where the mean size is within the margin. Agreement between methods doesn't show that they're right.", "quantities": [{"quantity": "the free-energy barrier at 25 °C, in kJ/mol, as the largest rise from the separate reactants, their complex or an intermediate", "methods_and_checks": ["Each cluster is a free molecule, whose name gives the bond that breaks after a dash, or as atoms 1 and 2 of its SMILES, and one step's rate isn't a film's etch rate. The functionals' values are def2-TZVPD single points by PySCF 2.15.1, in SMD water unless another continuum is named, on B3LYP-D4's structures, which a learned potential proposed, and with B3LYP-D4's vibrations. Any CCSD(T) is Psi4 1.11's DLPNO, with MP2's correction to the basis limit and ωB97M-V's solvation. The separate reactants are the cluster alone, and the etchant with its waters, each at 1 mol/L but for water, which is pure. Every method's barrier is along the path whose top is the lowest found by ωB97M-V, though it may start from a minimum beside that path, and every method's highest free energy is on that same path, which needn't be the lowest by the other methods. These calculations missed their check against measurements. ωB97M-V's barriers are 13 kJ/mol (17%) off on average for molecules in water, and order 49 of 53 clearly different pairs rightly, but its differences are about as far off as the measured ones are large. Against films' etch rates it's 27 kJ/mol (30%) off for Si, Ge and their compounds, and 44 (54%) too low for metals' oxides. It orders only 24 of 35 clear pairs of films rightly, and wrongly makes nitride faster than silica in dilute HF, and Ge slower than Si in H₂O₂.", "The etchant's parts start together, and the cost of bringing them together from a dilute bath is left out."]}, {"quantity": "the path's highest free energy above the separate reactants at 25 °C, in kJ/mol", "methods_and_checks": ["Each cluster is a free molecule, whose name gives the bond that breaks after a dash, or as atoms 1 and 2 of its SMILES, and one step's rate isn't a film's etch rate. The functionals' values are def2-TZVPD single points by PySCF 2.15.1, in SMD water unless another continuum is named, on B3LYP-D4's structures, which a learned potential proposed, and with B3LYP-D4's vibrations. Any CCSD(T) is Psi4 1.11's DLPNO, with MP2's correction to the basis limit and ωB97M-V's solvation. The separate reactants are the cluster alone, and the etchant with its waters, each at 1 mol/L but for water, which is pure. Every method's barrier is along the path whose top is the lowest found by ωB97M-V, though it may start from a minimum beside that path, and every method's highest free energy is on that same path, which needn't be the lowest by the other methods. These calculations missed their check against measurements. ωB97M-V's barriers are 13 kJ/mol (17%) off on average for molecules in water, and order 49 of 53 clearly different pairs rightly, but its differences are about as far off as the measured ones are large. Against films' etch rates it's 27 kJ/mol (30%) off for Si, Ge and their compounds, and 44 (54%) too low for metals' oxides. It orders only 24 of 35 clear pairs of films rightly, and wrongly makes nitride faster than silica in dilute HF, and Ge slower than Si in H₂O₂.", "The etchant's parts start together, and the cost of bringing them together from a dilute bath is left out."], "members": [{"member": "Si(NH₂)₃–NHSiH₃", "ωB97M-V": -27.4, "PBE0-D3(BJ)": -22.6, "r²SCAN-D4": -25.5, "LC-ωPBE-D3(BJ)": -26.1, "CCSD(T)": -23.8, "ωB97M-V in C-PCM": -28.6}, {"member": "SiH(NH₂)₂–NHSiH₃", "ωB97M-V": -19.7, "PBE0-D3(BJ)": -16.7, "r²SCAN-D4": -18.1, "LC-ωPBE-D3(BJ)": -19.4, "ωB97M-V in C-PCM": -22.5}, {"member": "SiH₂(NH₂)–NHSiH₃", "ωB97M-V": -8.3, "PBE0-D3(BJ)": -6.8, "r²SCAN-D4": -0.1, "LC-ωPBE-D3(BJ)": -11.7, "CCSD(T)": -3.4, "ωB97M-V in C-PCM": -11.0}], "agreement": {"margin": 4.0, "all methods": {"on_each_member's_sign": {"agree": 2, "disagree": 0, "too_close_to_tell": 1}, "on_each_pair's_order": {"agree": 3, "disagree": 0}}, "PBE0-D3(BJ) against ωB97M-V": {"on_each_member's_sign": {"agree": 3, "disagree": 0}, "on_each_pair's_order": {"agree": 3, "disagree": 0}, "mean_difference": 3.1, "mean_absolute_difference_as_percent_of_the_mean_size": 16.8, "mean_absolute_difference_in_changes_between_members_as_percent_of_their_mean_size": 17.3}, "r²SCAN-D4 against ωB97M-V": {"on_each_member's_sign": {"agree": 2, "disagree": 0, "too_close_to_tell": 1}, "on_each_pair's_order": {"agree": 3, "disagree": 0}, "mean_difference": 3.9, "mean_absolute_difference_as_percent_of_the_mean_size": 21.1, "mean_absolute_difference_in_changes_between_members_as_percent_of_their_mean_size": 34.6}, "LC-ωPBE-D3(BJ) against ωB97M-V": {"on_each_member's_sign": {"agree": 3, "disagree": 0}, "on_each_pair's_order": {"agree": 3, "disagree": 0}, "mean_difference": -0.6, "mean_absolute_difference_as_percent_of_the_mean_size": 9.0, "mean_absolute_difference_in_changes_between_members_as_percent_of_their_mean_size": 24.6}, "ωB97M-V in C-PCM against ωB97M-V": {"on_each_member's_sign": {"agree": 3, "disagree": 0}, "on_each_pair's_order": {"agree": 3, "disagree": 0}, "mean_difference": -2.23, "mean_absolute_difference_as_percent_of_the_mean_size": 12.1, "mean_absolute_difference_in_changes_between_members_as_percent_of_their_mean_size": 8.4}, "CCSD(T) against ωB97M-V": {"on_each_member's_sign": {"agree": 1, "disagree": 0, "too_close_to_tell": 1}, "on_each_pair's_order": {"agree": 1, "disagree": 0}, "mean_difference": 4.25, "mean_absolute_difference_as_percent_of_the_mean_size": 23.8, "mean_absolute_difference_in_changes_between_members_as_percent_of_their_mean_size": 6.8}}}]}